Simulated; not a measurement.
{"formula": "Mn4P6N12S", "space_group": "I-43m", "property": "a calculation that gave no result", "of": {"calculation": "magnetocrystalline anisotropy", "settings": {"functional": "r2SCAN", "self-consistent": false}}, "method": {"name": "magnetocrystalline anisotropy, for the crystal as relaxed in r²SCAN", "program": "dft"}, "notes": ["The remaining notes are on the crystal's structure and ground state.", "r²SCAN can choose the wrong magnetic order, or give one to a crystal that really has none."], "caution": "The crystal's structure or ground state is in some doubt; see the notes after the results.", "structure": {"cell": {"a": 8.31}, "sites": [["Mn", "8c", 0.1669, 0.1669, 0.1669], ["P", "12d", 0.25, 0.5, 0], ["N", "24g", 0.1424, 0.1424, 0.4182], ["S", "2a", 0, 0, 0]], "relaxed_in": "r²SCAN", "starting_structure": "a guess, made by putting other elements into another crystal's structure, and relaxing or resizing it with learned potentials"}, "ground_state": {"method": "r²SCAN", "program": "dft", "energy_above_hull_meV_per_atom": 0, "magnetic_order": "antiferromagnetic"}, "notes_on_the_results": {"notes": ["The anisotropy is not settled, since the spins' response to spin–orbit coupling comes out unstable. An unstable response may be the method's fault, or the calculated collinear order may be no minimum.", "The remaining notes are on the crystal's structure and ground state.", "Without a U, the gap in r²SCAN of a compound with moments on an open d shell can be several times too narrow."]}, "run_times": {"this_calculation": ["r²SCAN single point with force-theorem magnetic anisotropy, stopped by an error, 3 runs (23 atoms, 32 k-points, spin-polarised): 43 to 57 s each on 16 vCPUs (AMD EPYC), summing to 2.4 min."]}}